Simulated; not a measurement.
{"material": "Pm-3m BaNbO₃(100) on P-3m1 CaZn₂P₂(0001)", "family": "metals on semiconductors and insulators", "design": {"substrate": "CaZn2P2", "film": "BaNbO3", "fit": 1}, "method": "One abrupt interface between two stoichiometric slabs in vacuum, at 0 K, with the film strained to the substrate. Indices are on the axes of each space group's standard setting. Each crystal was relaxed beforehand in r²SCAN+rVV10 in VASP. The learned potential PET-MAD ranked its faces and endings, and with D3 chose the arrangement, and but for magnetic metals and some other magnets set the film's thinning and inner displacements and each slab's far face, which DFT holds as they are. r²SCAN+rVV10 in our DFT code (PAW, 480 eV, dipole correction) relaxed up to 6 Å on each side of the interface, and the same atoms of each slab alone, for up to three pairs of endings. The values are those of the pair with the highest work of separation less the cost of its two cuts, which is the potential's less what the bare slabs gain in DFT. Band edges are those of the unstrained bulk crystals in HSE06, plus any spin–orbit shift from r²SCAN in VASP, lined up by the atoms' potentials in each slab's middle, and followed to the interface along any field there.", "check_against_measurements": {"summary": "The barriers were compared with published measurements on 249 pairs, whatever face was measured and with a pair's two barriers related by its measured gap, and were 0.45 eV off for electrons and 0.53 for holes (root mean square), with the largest misses on wide gaps. Their differences between two substrates under one metal beat predicting none, though for electrons only narrowly without the gaps of over 5 eV, but those between two metals on one substrate didn't: they were 0.44 eV off against 0.38, though 70% of those measured at 0.2 eV or more had the right sign. The works were compared with those of 62 pairs, mostly from liquid drops on ceramics or glass and then raised by 28% (the median by which the solid metals' calculated surface energies exceed their liquids' measured surface tensions), and were 0.76 J/m² too high on average, most of all on nitrides, SiC and diamond, and their differences were worse than predicting none (1.04 against 0.54 J/m²). The dipole is unchecked. Where two metals' barriers were calculated to differ by 0.65 eV or more, the measured difference was typically a third of that, so a ranking of metals is the calculation's, and may not hold in real contacts. The 25 electron barriers that were calculated at 0.6 eV or less, with 1.5 eV or more for holes, were 0.5 eV too low on average. About a fifth of the library was added after this comparison: most of its magnets, ordered alloys and semimetals, every crystal of over 24 atoms, and those with Pr, Nd or a noble gas. Eleven electron barriers with those metals, seven of them Cr's, were then 0.77 eV off, or 0.43 without Cr on BN, which was 2.2 eV too low. Three more were stopped unfinished.", "properties": {"electron barrier": {"bar": "missed, with an error in a change of substrate of 0.63 eV, against a bar of 0.40 and 1.31 for predicting no change", "least_change_taken_as_resolved": "0.65 eV"}, "hole barrier": {"bar": "missed, with an error in a change of substrate of 0.80 eV, against a bar of 0.40 and 1.71 for predicting no change", "least_change_taken_as_resolved": "0.8 eV"}}, "failed": {"a barrier's change between two metals on one substrate": "an error of 0.44 eV, against a bar of 0.40 and 0.38 for predicting no change", "work of separation": "an error in a change of 1.04 J/m², against a bar of 0.45 and 0.54 for predicting no change"}}, "known_limit": "Against measurements of liquid metals on crystals with a gap, this method's works of separation did worse than predicting no change. They are those of ideal, clean faces, and can be many times the measured ones, above all on diamond, SiC and nitrides.", "warnings": ["BaNbO₃ is taken to have no magnetic order, and so has no spin here, whether or not r²SCAN would give it a moment.", "Nothing tests how far the two crystals would react in time, or whether this interface could be grown. Other faces, endings or oxygen contents can give very different values."], "substrate": {"formula": "CaZn2P2", "space_group": "P-3m1", "lattice_lengths_A": [4.004, 4.004, 6.79], "face": "(0001)", "cells_in_the_ending": 1, "outer_planes_before_relaxing": "Zn, P at 0.7 Å, Ca at 2.5 Å", "on_the_relaxed_bare_face": "each element's outermost atom lies at a depth of 0.0 Å for Zn, 0.4 Å for P and 2.3 Å for Ca", "hse06_gap_eV": 1.5, "r2scan_rvv10_gap_without_spin_orbit_coupling_eV": 1.08, "spin_orbit_coupling_included": true, "bare_ionisation_energy_eV": 4.84, "bare_electron_affinity_eV": 3.34}, "film": {"formula": "BaNbO3", "space_group": "Pm-3m", "lattice_lengths_A": [4.087, 4.087, 4.087], "face": "(100)", "cells_in_the_ending": 1, "outer_planes_before_relaxing": "NbO₂, BaO at 2.0 Å", "on_the_relaxed_bare_face": "each element's outermost atom lies at a depth of 0.0 Å for O, 0.1 Å for Nb and 2.0 Å for Ba", "note": "The lattice lengths are the unstrained crystal's, and the bare levels the strained film's.", "bare_work_function_eV": 2.45}, "fit": "5 cells of BaNbO₃(100) on 6 of CaZn₂P₂(0001), with [010] along [11-20], in 83.3 Å² and 195 atoms; the film is strained by +1.8% and −2.0% in the plane and +0.3% along its normal", "values": {"electron_barrier_eV": 0.43, "hole_barrier_eV": 1.07, "work_of_separation_J_per_m2": 0.94, "shortest_distance_across_A": 2.06, "interface_dipole_eV": -1.32}, "standard_errors": {}, "definitions": {"electron_barrier_eV": "The substrate's conduction edge less the Fermi level.", "hole_barrier_eV": "The Fermi level less the substrate's valence edge.", "work_of_separation_J_per_m2": "The energy to part the interface into two relaxed slabs, with the film still strained.", "shortest_distance_across_A": "The shortest distance between an atom of the substrate and one of the film.", "interface_dipole_eV": "How far joining raises the film's levels against the substrate's, from where a common vacuum level puts them."}, "search": ["the learned potential PET-MAD, with D3's dispersion, relaxed 32 placings of 2 pairs of endings, and has a work of separation of 1.12 J/m² for this one", "CaZn₂P₂ ends, before relaxing and in one cell of its face, in Zn, P at 0.7 Å, Ca at 2.5 Å", "BaNbO₃ ends, before relaxing and in one cell of its face, in NbO₂, BaO at 2.0 Å"], "other_endings": ["in the same DFT with BaNbO₃ ending in BaO, NbO₂ at 2.0 Å, which ranks 0.13 J/m² behind: electron barrier 0.16 eV, hole barrier 1.34 eV, dipole −1.27 eV and work of separation 0.79 J/m², with a bare work function of 2.23 eV for BaNbO₃ and O–Zn nearest across (its joined cell's furthest atom, of Zn, moved 0.63 Å; less sure, for charge in r²SCAN's own bands)"], "bonding": "shortest distance across 2.06 Å (O–Zn, the film's atom first); contacts within 1.17 times their covalent radii and 0.7 Å of both atoms' shortest: O–Zn 1.2 per nm² at 2.06 Å, Nb–Zn 3.6 per nm² at 2.69–3.05 Å, Nb–P 3.6 per nm² at 2.77–2.99 Å", "structure": {"cell_A": [[4.004, 0.0, 0.0], [0.0, 20.804, 0.0], [0.0, 0.0, 51.2]], "symbols": "Zn P Ca P Zn Zn P Ca P Zn Zn P Ca P Zn Zn P Ca P Zn Zn P Ca P Zn Zn P Ca P Zn Zn P Ca P Zn Zn P Ca P Zn Zn P Ca P Zn Zn P Ca P Zn Zn P Ca P Zn Zn P Ca P Zn Zn P Ca P Zn Zn P Ca P Zn Zn P Ca P Zn Zn P Ca P Zn Zn P Ca P Zn Zn P Ca P Zn Zn P Ca P Zn Zn P Ca P Zn Zn P Ca P Zn Zn P Ca P Zn Zn P Ca P Zn Zn P Ca P Zn Ba O Nb O O Ba O Nb O O Ba O Nb O O Ba O Nb O O Ba O Nb O O Ba O Nb O O Ba O Nb O O Ba O Nb O O Ba O Nb O O Ba O Nb O O Ba O Nb O O Ba O Nb O O Ba O Nb O O Ba O Nb O O Ba O Nb O O", "substrate_atoms": 120, "positions_from_the_learned_potential_A": [[2.0, 1.16, 6.84], [4.0, 2.31, 7.2], [4.0, 20.8, 9.11], [2.0, 1.16, 10.88], [0.0, 2.31, 11.58], [2.0, 1.16, 13.38], [0.0, 2.31, 14.09], [0.0, 0.0, 15.88], [2.0, 1.16, 17.66], [0.0, 2.31, 18.37], [2.0, 1.16, 20.18], [0.0, 2.31, 20.88], [0.0, 0.0, 22.67], [2.0, 1.16, 24.45], [0.0, 2.31, 25.16], [2.0, 1.16, 26.97], [3.99, 2.3, 27.7], [3.99, 20.78, 29.45], [2.07, 1.19, 31.4], [0.07, 2.42, 31.78], [4.0, 4.62, 6.84], [2.0, 5.78, 7.2], [2.0, 3.47, 9.11], [4.0, 4.62, 10.88], [2.0, 5.78, 11.58], [4.0, 4.62, 13.38], [2.0, 5.78, 14.09], [2.0, 3.47, 15.88], [4.0, 4.62, 17.66], [2.0, 5.78, 18.37], [4.0, 4.62, 20.18], [2.0, 5.78, 20.88], [2.0, 3.47, 22.67], [4.0, 4.62, 24.45], [2.0, 5.78, 25.16], [4.0, 4.62, 26.97], [2.0, 5.78, 27.67], [1.96, 3.52, 29.42], [3.86, 4.7, 31.29], [1.85, 5.9, 31.71], [2.0, 8.09, 6.84], [4.0, 9.25, 7.2], [4.0, 6.93, 9.11], [2.0, 8.09, 10.88], [0.0, 9.25, 11.58], [2.0, 8.09, 13.38], [0.0, 9.25, 14.09], [0.0, 6.93, 15.88], [2.0, 8.09, 17.66], [0.0, 9.25, 18.37], [2.0, 8.09, 20.18], [0.0, 9.25, 20.88], [0.0, 6.93, 22.67], [2.0, 8.09, 24.45], [0.0, 9.25, 25.16], [2.0, 8.09, 26.97], [0.01, 9.24, 27.64], [4.0, 6.97, 29.41], [2.11, 8.19, 31.33], [0.13, 9.34, 31.72], [4.0, 11.56, 6.84], [2.0, 12.71, 7.2], [2.0, 10.4, 9.11], [4.0, 11.56, 10.88], [2.0, 12.71, 11.58], [4.0, 11.56, 13.38], [2.0, 12.71, 14.09], [2.0, 10.4, 15.88], [4.0, 11.56, 17.66], [2.0, 12.71, 18.37], [4.0, 11.56, 20.18], [2.0, 12.71, 20.88], [2.0, 10.4, 22.67], [4.0, 11.56, 24.45], [2.0, 12.71, 25.16], [4.0, 11.56, 26.97], [2.01, 12.72, 27.64], [2.04, 10.4, 29.33], [0.07, 11.53, 31.03], [2.07, 12.29, 31.94], [2.0, 15.03, 6.84], [4.0, 16.18, 7.2], [4.0, 13.87, 9.11], [2.0, 15.02, 10.88], [0.0, 16.18, 11.58], [2.0, 15.03, 13.38], [0.0, 16.18, 14.09], [0.0, 13.87, 15.88], [2.0, 15.03, 17.66], [0.0, 16.18, 18.37], [2.0, 15.03, 20.18], [0.0, 16.18, 20.88], [0.0, 13.87, 22.67], [2.0, 15.03, 24.45], [0.0, 16.18, 25.16], [2.0, 15.03, 26.97], [4.0, 16.18, 27.72], [0.03, 13.81, 29.42], [2.07, 14.8, 31.5], [0.05, 16.05, 31.7], [4.0, 18.49, 6.84], [2.0, 19.65, 7.2], [2.0, 17.34, 9.11], [4.0, 18.49, 10.88], [2.0, 19.65, 11.58], [4.0, 18.49, 13.38], [2.0, 19.65, 14.09], [2.0, 17.34, 15.88], [4.0, 18.49, 17.66], [2.0, 19.65, 18.37], [4.0, 18.49, 20.18], [2.0, 19.65, 20.88], [2.0, 17.34, 22.67], [4.0, 18.49, 24.45], [2.0, 19.65, 25.16], [4.0, 18.49, 26.97], [1.99, 19.64, 27.71], [1.98, 17.32, 29.46], [3.88, 18.43, 31.4], [1.89, 19.68, 31.91], [0.4, 15.9, 44.28], [2.39, 13.82, 44.36], [2.39, 13.82, 42.34], [0.39, 13.82, 42.33], [2.39, 15.9, 42.35], [0.39, 15.9, 40.26], [2.39, 13.83, 40.29], [2.38, 13.81, 38.2], [0.38, 13.81, 38.23], [2.39, 15.9, 38.25], [0.4, 15.94, 36.22], [2.36, 13.85, 36.16], [2.35, 14.05, 34.13], [0.33, 14.04, 34.21], [2.41, 16.04, 34.35], [0.4, 11.74, 44.28], [2.39, 9.66, 44.36], [2.39, 9.66, 42.34], [0.39, 9.66, 42.33], [2.39, 11.74, 42.35], [0.39, 11.74, 40.26], [2.39, 9.66, 40.29], [2.38, 9.69, 38.16], [0.38, 9.68, 38.18], [2.38, 11.75, 38.19], [0.34, 11.74, 35.88], [2.36, 9.68, 36.08], [2.34, 9.32, 34.07], [0.35, 9.51, 34.06], [2.3, 12.01, 33.97], [0.4, 7.58, 44.28], [2.39, 5.5, 44.36], [2.39, 5.5, 42.34], [0.39, 5.5, 42.33], [2.39, 7.58, 42.35], [0.39, 7.58, 40.26], [2.39, 5.5, 40.29], [2.39, 5.49, 38.24], [0.39, 5.5, 38.27], [2.39, 7.59, 38.23], [0.4, 7.51, 36.19], [2.39, 5.46, 36.26], [2.56, 5.3, 34.24], [0.45, 5.42, 34.4], [2.43, 7.47, 34.35], [0.4, 3.42, 44.28], [2.39, 1.34, 44.36], [2.39, 1.34, 42.34], [0.39, 1.34, 42.33], [2.39, 3.42, 42.35], [0.39, 3.42, 40.26], [2.39, 1.34, 40.29], [2.39, 1.33, 38.23], [0.39, 1.33, 38.25], [2.4, 3.41, 38.26], [0.41, 3.35, 36.19], [2.38, 1.31, 36.19], [2.35, 1.33, 34.14], [0.35, 1.36, 34.18], [2.41, 3.36, 34.25], [0.4, 20.07, 44.28], [2.39, 17.98, 44.36], [2.39, 17.98, 42.34], [0.39, 17.99, 42.33], [2.39, 20.06, 42.35], [0.39, 20.06, 40.26], [2.39, 17.99, 40.29], [2.4, 18.0, 38.25], [0.4, 18.0, 38.27], [2.4, 20.07, 38.27], [0.4, 20.1, 36.15], [2.42, 18.07, 36.25], [2.49, 18.02, 34.28], [0.45, 18.02, 34.4], [2.37, 20.07, 34.17]], "relaxed_positions_A": [[2.0, 1.16, 6.84], [4.0, 2.31, 7.2], [4.0, 20.8, 9.11], [2.0, 1.16, 10.88], [0.0, 2.31, 11.58], [2.0, 1.16, 13.38], [0.0, 2.31, 14.09], [0.0, 0.0, 15.88], [2.0, 1.16, 17.66], [0.0, 2.31, 18.37], [2.0, 1.16, 20.18], [0.0, 2.31, 20.88], [0.0, 0.0, 22.67], [2.0, 1.16, 24.45], [0.0, 2.31, 25.16], [2.0, 1.16, 26.97], [3.99, 2.3, 27.69], [3.98, 20.78, 29.5], [2.05, 1.21, 31.36], [0.06, 2.41, 31.86], [4.0, 4.62, 6.84], [2.0, 5.78, 7.2], [2.0, 3.47, 9.11], [4.0, 4.62, 10.88], [2.0, 5.78, 11.58], [4.0, 4.62, 13.38], [2.0, 5.78, 14.09], [2.0, 3.47, 15.88], [4.0, 4.62, 17.66], [2.0, 5.78, 18.37], [4.0, 4.62, 20.18], [2.0, 5.78, 20.88], [2.0, 3.47, 22.67], [4.0, 4.62, 24.45], [2.0, 5.78, 25.16], [4.0, 4.62, 26.97], [1.99, 5.78, 27.67], [1.96, 3.51, 29.45], [3.83, 4.69, 31.33], [1.8, 5.92, 31.73], [2.0, 8.09, 6.84], [4.0, 9.25, 7.2], [4.0, 6.93, 9.11], [2.0, 8.09, 10.88], [0.0, 9.25, 11.58], [2.0, 8.09, 13.38], [0.0, 9.25, 14.09], [0.0, 6.93, 15.88], [2.0, 8.09, 17.66], [0.0, 9.25, 18.37], [2.0, 8.09, 20.18], [0.0, 9.25, 20.88], [0.0, 6.93, 22.67], [2.0, 8.09, 24.45], [0.0, 9.25, 25.16], [2.0, 8.09, 26.97], [0.01, 9.24, 27.62], [3.98, 6.98, 29.44], [2.08, 8.2, 31.31], [0.11, 9.34, 31.74], [4.0, 11.56, 6.84], [2.0, 12.71, 7.2], [2.0, 10.4, 9.11], [4.0, 11.56, 10.88], [2.0, 12.71, 11.58], [4.0, 11.56, 13.38], [2.0, 12.71, 14.09], [2.0, 10.4, 15.88], [4.0, 11.56, 17.66], [2.0, 12.71, 18.37], [4.0, 11.56, 20.18], [2.0, 12.71, 20.88], [2.0, 10.4, 22.67], [4.0, 11.56, 24.45], [2.0, 12.71, 25.16], [4.0, 11.56, 26.97], [2.01, 12.72, 27.63], [2.03, 10.41, 29.35], [0.05, 11.52, 31.04], [2.04, 12.3, 31.93], [2.0, 15.03, 6.84], [4.0, 16.18, 7.2], [4.0, 13.87, 9.11], [2.0, 15.02, 10.88], [0.0, 16.18, 11.58], [2.0, 15.03, 13.38], [0.0, 16.18, 14.09], [0.0, 13.87, 15.88], [2.0, 15.03, 17.66], [0.0, 16.18, 18.37], [2.0, 15.03, 20.18], [0.0, 16.18, 20.88], [0.0, 13.87, 22.67], [2.0, 15.03, 24.45], [0.0, 16.18, 25.16], [2.0, 15.03, 26.97], [4.0, 16.18, 27.7], [0.02, 13.82, 29.47], [2.04, 14.84, 31.47], [0.03, 16.07, 31.84], [4.0, 18.49, 6.84], [2.0, 19.65, 7.2], [2.0, 17.34, 9.11], [4.0, 18.49, 10.88], [2.0, 19.65, 11.58], [4.0, 18.49, 13.38], [2.0, 19.65, 14.09], [2.0, 17.34, 15.88], [4.0, 18.49, 17.66], [2.0, 19.65, 18.37], [4.0, 18.49, 20.18], [2.0, 19.65, 20.88], [2.0, 17.34, 22.67], [4.0, 18.49, 24.45], [2.0, 19.65, 25.16], [4.0, 18.49, 26.97], [1.99, 19.64, 27.7], [1.97, 17.31, 29.52], [3.86, 18.45, 31.41], [1.86, 19.7, 31.97], [0.42, 15.89, 44.25], [2.41, 13.81, 44.33], [2.41, 13.81, 42.32], [0.41, 13.82, 42.31], [2.42, 15.89, 42.32], [0.41, 15.89, 40.23], [2.41, 13.82, 40.26], [2.4, 13.8, 38.18], [0.4, 13.81, 38.21], [2.42, 15.9, 38.22], [0.43, 15.92, 36.21], [2.39, 13.83, 36.15], [2.37, 14.01, 34.15], [0.37, 14.0, 34.18], [2.46, 16.01, 34.33], [0.42, 11.73, 44.25], [2.41, 9.65, 44.33], [2.41, 9.65, 42.32], [0.41, 9.65, 42.31], [2.42, 11.73, 42.32], [0.41, 11.73, 40.23], [2.41, 9.66, 40.26], [2.41, 9.68, 38.14], [0.4, 9.66, 38.19], [2.4, 11.74, 38.18], [0.36, 11.75, 35.9], [2.39, 9.67, 36.09], [2.35, 9.36, 34.06], [0.37, 9.61, 34.0], [2.32, 11.97, 33.95], [0.42, 7.57, 44.25], [2.41, 5.49, 44.33], [2.41, 5.49, 42.32], [0.41, 5.49, 42.31], [2.42, 7.57, 42.32], [0.41, 7.57, 40.23], [2.41, 5.49, 40.26], [2.42, 5.49, 38.21], [0.42, 5.49, 38.25], [2.42, 7.58, 38.21], [0.43, 7.51, 36.19], [2.42, 5.46, 36.23], [2.6, 5.29, 34.21], [0.49, 5.46, 34.33], [2.45, 7.51, 34.3], [0.42, 3.41, 44.25], [2.41, 1.33, 44.33], [2.41, 1.33, 42.32], [0.41, 1.33, 42.31], [2.42, 3.41, 42.32], [0.41, 3.41, 40.23], [2.41, 1.33, 40.26], [2.41, 1.32, 38.2], [0.41, 1.32, 38.23], [2.42, 3.4, 38.23], [0.43, 3.36, 36.18], [2.39, 1.29, 36.16], [2.35, 1.31, 34.12], [0.36, 1.37, 34.12], [2.41, 3.35, 34.21], [0.42, 20.06, 44.25], [2.41, 17.97, 44.33], [2.41, 17.97, 42.32], [0.41, 17.98, 42.31], [2.42, 20.05, 42.32], [0.41, 20.05, 40.23], [2.41, 17.98, 40.26], [2.43, 17.99, 38.22], [0.42, 17.99, 38.25], [2.42, 20.06, 38.24], [0.42, 20.09, 36.14], [2.45, 18.06, 36.22], [2.52, 17.99, 34.25], [0.49, 17.98, 34.34], [2.38, 20.06, 34.09]], "largest_force_eV_per_A": 0.074}, "run_times": ["structure search with the learned potential PET-MAD and D3 (195 atoms): 355 s on 16 vCPUs (AMD EPYC).", "r²SCAN+rVV10 potentials and edges of a bulk crystal in our DFT code (5 atoms): 6 s on 16 vCPUs (AMD EPYC).", "HSE06 band edges of a bulk crystal in our DFT code (5 atoms): 8 s on 16 vCPUs (AMD EPYC).", "r²SCAN+rVV10 relaxation of a slab in our DFT code, 4 runs (75 to 195 atoms): 204 to 9,537 s each on 16 vCPUs (AMD EPYC).", "r²SCAN+rVV10 single point of a slab in our DFT code (195 atoms): 1,218 s on 60 vCPUs (AMD EPYC).", "r²SCAN+rVV10 relaxation of a slab in our DFT code, 2 runs (120 to 195 atoms): 166 to 962 s each on 16 vCPUs (AMD EPYC).", "r²SCAN+rVV10 single point of a slab in our DFT code (120 atoms): 195 s on 16 vCPUs (AMD EPYC).", "r²SCAN+rVV10 single point of a slab in our DFT code, 2 runs (75 atoms): 182 to 273 s each on 16 vCPUs (AMD EPYC).", "r²SCAN+rVV10 single point of a slab in our DFT code (195 atoms): 610 s on 60 vCPUs (Intel Xeon)."]}